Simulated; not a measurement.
{"material": "Free-standing 2D layers of AgGaP₂Se₆", "method": "Plane-wave PAW r²SCAN+rVV10 in VASP.", "aim": "The response of its polar form to added carriers.", "no_result": "The layer has no stable polar form with a known path of reversal.", "run_times": ["r²SCAN+rVV10 relaxation in VASP, 4 runs (10 atoms): 177 to 2,051 s each on 16 vCPUs (AMD EPYC).", "PBEsol relaxation in VASP (10 atoms): 1,567 s on 8 vCPUs (AMD EPYC).", "LDA relaxation in VASP (10 atoms): 1,445 s on 8 vCPUs (AMD EPYC)."]}